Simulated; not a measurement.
{"formula": "LaPtP", "space_group": "P6_3/mmc", "property": "orbital make-up of the electronic states", "method": {"name": "r²SCAN, with Löwdin's projections of the states", "program": "our DFT code", "known_error": "In our tests on 61 crystals, our DFT code and VASP agreed within 0.05 eV on a centre and 1 point on a share nine times in ten, but another choice of orbitals often changes a share by 10 to 60% of itself, and typically moves a centre by 0.1 eV, or by 0.3 for an early metal's d and 0.7 for a metal's p."}, "notes": ["Our DFT code projects the states on free atoms' orbitals, made orthogonal by Löwdin's method, and our own script averages over energy, so counts and shares are approximate.", "A shell's centre is the mean energy of the middle 80% of its filled states, over all its element's atoms, and its marks are the means around their 10% and 90% points. Its count includes its share of the bonds, so a formally empty shell has one too.", "Energies are from the Fermi level, and states are counted down to −12 eV, or −17 for La 5d and P 3p. A shell may have gaps between its marks, so its centre is a mean and needn't be a level. Weight in a distant band can pull a mark far out, and the centre too.", "Densities of states are of both spins, and are converged to about 5%, except beside narrow peaks and in dips. Those at the Fermi level are averaged over about 0.1 eV, so beside a steep edge they take in its tail.", "The rest of the states lies in shells that aren't named, such as most elements' outer s, or in no orbital, as between the atoms. Most metals' empty p shells aren't projected on, so their neighbours' counts and shares take in part of that weight.", "The d shell of La is wide enough to take in part of the neighbours' states, so its weight in the filled states and at the Fermi level can be too high.", "The f shell of La is empty in the free atom, so its count is mixed in from other states, and its weight in the filled states and at the Fermi level depends much on the projection.", "These states are calculated without spin–orbit coupling, which would split Pt 5d."], "structure": {"cell": {"a": 4.236, "c": 16.38}, "sites": [["La", "2a", 0, 0, 0], ["La", "2b", 0, 0, 0.25], ["Pt", "4f", "1/3", "2/3", 0.1264], ["P", "4f", "1/3", "2/3", 0.6235]], "relaxed_in": "r²SCAN", "starting_structure": "a guess, made by putting other elements into another crystal's structure, and relaxing or resizing it with learned potentials"}, "values": {"filled_shells": {"La 5d": {"electrons_per_atom": 2.0, "centre_eV": -3.35, "lower_mark_eV": null, "upper_mark_eV": -0.8}, "La 4f": {"electrons_per_atom": 0.2, "centre_eV": -2.36, "lower_mark_eV": -5.4, "upper_mark_eV": -0.6}, "Pt 5d": {"electrons_per_atom": 8.9, "centre_eV": -3.87, "lower_mark_eV": -5.7, "upper_mark_eV": -1.8}, "P 3p": {"electrons_per_atom": 3.7, "centre_eV": -3.78, "lower_mark_eV": -6.2, "upper_mark_eV": -1.1}}, "states_at_the_fermi_level_per_eV_per_atom": 0.28, "mean_states_per_eV_per_atom_in_ranges_from_the_fermi_level": {"−1.5 to 0 eV": 0.49, "−0.3 to 0 eV": 0.19, "0 to 0.3 eV": 0.46, "0 to 1.5 eV": 0.45}, "shares_at_the_fermi_level_percent": {"La 5d": 55, "P 3p": 13, "Pt 5d": 9, "La 4f": 5, "the rest": 18}, "states_at_the_fermi_level_per_eV_per_atom_of_its_element": {"La 5d": 0.46, "La 4f": 0.041, "Pt 5d": 0.074, "P 3p": 0.11}}, "ground_state": {"method": "r²SCAN", "program": "our DFT code", "energy_above_hull_meV_per_atom": 0, "magnetic_order": "none"}, "notes_on_the_results": {"notes": ["Part of La 5d lies far down, among the s bands, which pull its lower mark down to −8.5 eV, so that isn't given as a value.", "Within 1.5 eV of the Fermi level the density of states, per eV and atom and averaged over about 0.1 eV, is highest (1.08) at −1.40 eV. It stays above half of that from −2.23 to −0.88 eV, which reaches beyond those 1.5 eV. Within 1.5 eV of the Fermi level it is lowest (0.11) at +1.45 eV."]}, "run_times": {"this_property": ["Our DFT code, r²SCAN single point with density of states (12 atoms, 300 k-points, 1,296-point k-mesh for the density of states): 24 s on 16 vCPUs (Intel Xeon)."]}}